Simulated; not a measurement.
{"material": "I4/mcm Ta₂Si(211) on F-43m InSb(110)", "family": "metals on semiconductors and insulators", "design": {"substrate": "InSb", "film": "Ta2Si", "fit": 1}, "method": "One abrupt interface between two stoichiometric slabs in vacuum, at 0 K, with the film strained to the substrate. Indices are on the axes of each space group's standard setting. Each crystal was relaxed beforehand in r²SCAN+rVV10 in VASP. The learned potential PET-MAD ranked its faces and endings, and with D3 chose the arrangement, and but for magnetic metals and some other magnets set the film's thinning and inner displacements and each slab's far face, which DFT holds as they are. r²SCAN+rVV10 in our DFT code (PAW, 480 eV, dipole correction) relaxed up to 6 Å on each side of the interface, and the same atoms of each slab alone, for up to three pairs of endings. The values are those of the pair with the highest work of separation less the cost of its two cuts, which is the potential's less what the bare slabs gain in DFT. Band edges are those of the unstrained bulk crystals in HSE06, plus any spin–orbit shift from r²SCAN in VASP, lined up by the atoms' potentials in each slab's middle, and followed to the interface along any field there.", "check_against_measurements": {"summary": "The barriers were compared with published measurements on 249 pairs, whatever face was measured and with a pair's two barriers related by its measured gap, and were 0.45 eV off for electrons and 0.53 for holes (root mean square), with the largest misses on wide gaps. Their differences between two substrates under one metal beat predicting none, though for electrons only narrowly without the gaps of over 5 eV, but those between two metals on one substrate didn't: they were 0.44 eV off against 0.38, though 70% of those measured at 0.2 eV or more had the right sign. The works were compared with those of 62 pairs, mostly from liquid drops on ceramics or glass and then raised by 28% (the median by which the solid metals' calculated surface energies exceed their liquids' measured surface tensions), and were 0.76 J/m² too high on average, most of all on nitrides, SiC and diamond, and their differences were worse than predicting none (1.04 against 0.54 J/m²). The dipole is unchecked. Where two metals' barriers were calculated to differ by 0.65 eV or more, the measured difference was typically a third of that, so a ranking of metals is the calculation's, and may not hold in real contacts. The 25 electron barriers that were calculated at 0.6 eV or less, with 1.5 eV or more for holes, were 0.5 eV too low on average. About a fifth of the library was added after this comparison: most of its magnets, ordered alloys and semimetals, every crystal of over 24 atoms, and those with Pr, Nd or a noble gas. Eleven electron barriers with those metals, seven of them Cr's, were then 0.77 eV off, or 0.43 without Cr on BN, which was 2.2 eV too low. Three more were stopped unfinished.", "properties": {"electron barrier": {"bar": "missed, with an error in a change of substrate of 0.63 eV, against a bar of 0.40 and 1.31 for predicting no change", "least_change_taken_as_resolved": "0.65 eV"}, "hole barrier": {"bar": "missed, with an error in a change of substrate of 0.80 eV, against a bar of 0.40 and 1.71 for predicting no change", "least_change_taken_as_resolved": "0.8 eV"}}, "failed": {"a barrier's change between two metals on one substrate": "an error of 0.44 eV, against a bar of 0.40 and 0.38 for predicting no change", "work of separation": "an error in a change of 1.04 J/m², against a bar of 0.45 and 0.54 for predicting no change"}}, "known_limit": "Against measurements of liquid metals on crystals with a gap, this method's works of separation did worse than predicting no change. They are those of ideal, clean faces, and can be many times the measured ones, above all on diamond, SiC and nitrides. Our DFT code often warns that a k-mesh, which is shifted off Γ, lacks the crystal's symmetry. For 107 bulk crystals with that warning, the HSE06 gaps were within 0.1 eV of VASP's. Its effect on the slabs is untested.", "warnings": ["Nothing tests how far the two crystals would react in time, or whether this interface could be grown. Other faces, endings or oxygen contents can give very different values."], "caution": "Some of these results are doubtful; see the notes after them.", "substrate": {"formula": "InSb", "space_group": "F-43m", "lattice_lengths_A": [6.528, 6.528, 6.528], "face": "(110)", "cells_in_the_ending": 1, "outer_planes_before_relaxing": "InSb, InSb at 2.3 Å", "on_the_relaxed_bare_face": "each element's outermost atom lies at a depth of 0.0 Å for Sb and 0.8 Å for In", "hse06_gap_eV": 0.09, "r2scan_rvv10_gap_without_spin_orbit_coupling_eV": 0.09, "spin_orbit_coupling_included": true, "bare_ionisation_energy_eV": 4.59, "bare_electron_affinity_eV": 4.5}, "film": {"formula": "Ta2Si", "space_group": "I4/mcm", "lattice_lengths_A": [6.152, 6.152, 5.042], "face": "(211)", "cells_in_the_ending": 1, "outer_planes_before_relaxing": "TaSi, Ta₂ at 0.6 Å, TaSi at 1.1 Å, TaSi at 2.5 Å", "on_the_relaxed_bare_face": "each element's outermost atom lies at a depth of 0.0 Å for Si and 0.5 Å for Ta", "note": "The lattice lengths are the unstrained crystal's, and the bare levels the strained film's.", "bare_work_function_eV": 4.49}, "fit": "3 cells of Ta₂Si(211) on 4 of InSb(110), with [01-1] along [1-1-2], in 120.5 Å² and 170 atoms; the film is strained by +1.9% and −0.2% in the plane and −0.6% along its normal", "values": {"electron_barrier_eV": -0.27, "hole_barrier_eV": 0.36, "work_of_separation_J_per_m2": 1.81, "shortest_distance_across_A": 2.7, "interface_dipole_eV": 0.26}, "standard_errors": {"electron_barrier_eV": 0.27, "hole_barrier_eV": 0.27, "interface_dipole_eV": 0.27}, "definitions": {"electron_barrier_eV": "The substrate's conduction edge less the Fermi level.", "hole_barrier_eV": "The Fermi level less the substrate's valence edge.", "work_of_separation_J_per_m2": "The energy to part the interface into two relaxed slabs, with the film still strained.", "shortest_distance_across_A": "The shortest distance between an atom of the substrate and one of the film.", "interface_dipole_eV": "How far joining raises the film's levels against the substrate's, from where a common vacuum level puts them.", "standard_errors": "Rough allowances for tied endings, a field in a slab, charge in r²SCAN's bands or a semimetal's gap on the k-mesh. They aren't statistical, and leave out the method's own error."}, "search": ["the learned potential PET-MAD, with D3's dispersion, relaxed 32 placings, and has a work of separation of 1.95 J/m² for this one", "InSb ends, before relaxing and in one cell of its face, in InSb, InSb at 2.3 Å", "Ta₂Si ends, before relaxing and in one cell of its face, in TaSi, Ta₂ at 0.6 Å, TaSi at 1.1 Å, TaSi at 2.5 Å"], "other_endings": [], "bonding": "shortest distance across 2.70 Å (Ta–In, the film's atom first); contacts within 1.17 times their covalent radii and 0.7 Å of both atoms' shortest: Ta–In 10.8 per nm² at 2.70–3.35 Å, Si–Sb 2.5 per nm² at 2.70–2.87 Å, Ta–Sb 10.8 per nm² at 2.74–3.29 Å, Si–In 2.5 per nm² at 2.81–2.87 Å", "structure": {"cell_A": [[4.616, 6.528, 0.0], [-13.847, 6.528, 0.0], [0.0, 0.0, 48.0]], "symbols": "In Sb In Sb In Sb In Sb In Sb In Sb In Sb In Sb In Sb In Sb In Sb In Sb In Sb In Sb In Sb In Sb In Sb In Sb In Sb In Sb In Sb In Sb In Sb In Sb In Sb In Sb In Sb In Sb In Sb In Sb In Sb In Sb In Sb In Sb In Sb In Sb In Sb In Sb In Sb In Sb Si Ta Ta Ta Ta Si Si Ta Ta Ta Ta Si Si Ta Ta Ta Ta Si Si Ta Ta Ta Ta Si Si Ta Ta Ta Ta Si Si Ta Ta Ta Ta Si Si Ta Ta Ta Ta Si Si Ta Ta Ta Ta Si Si Ta Ta Ta Ta Si Si Ta Ta Ta Ta Si Si Ta Ta Ta Ta Si Si Ta Ta Ta Ta Si Si Ta Ta Ta Ta Si Si Ta Ta Ta Ta Si Si Ta Ta Ta Ta Si", "substrate_atoms": 80, "positions_from_the_learned_potential_A": [[-6.93, 10.26, 7.97], [-9.23, 11.63, 7.15], [-9.22, 6.47, 9.66], [-6.92, 8.11, 9.75], [-6.92, 9.79, 12.02], [-9.23, 11.42, 12.02], [-9.23, 6.53, 14.33], [-6.92, 8.16, 14.33], [-6.92, 9.79, 16.64], [-9.23, 11.42, 16.64], [-9.23, 6.53, 18.95], [-6.92, 8.16, 18.95], [-6.92, 9.79, 21.26], [-9.23, 11.42, 21.26], [-9.23, 6.53, 23.56], [-6.92, 8.16, 23.56], [-7.02, 9.45, 26.02], [-9.13, 11.31, 25.79], [-9.82, 6.34, 28.2], [-7.01, 7.29, 28.25], [-6.93, 3.73, 7.97], [-9.23, 5.1, 7.15], [-4.61, 6.47, 9.66], [-2.3, 8.11, 9.75], [-2.31, 9.79, 12.02], [-9.23, 4.9, 12.02], [-4.62, 6.53, 14.33], [-2.31, 8.16, 14.33], [-2.31, 9.79, 16.64], [-9.23, 4.9, 16.64], [-4.62, 6.53, 18.95], [-2.31, 8.16, 18.95], [-2.31, 9.79, 21.26], [-9.23, 4.9, 21.26], [-4.62, 6.53, 23.56], [-2.31, 8.16, 23.56], [-2.5, 9.86, 25.77], [-9.51, 4.87, 25.81], [-4.43, 4.75, 28.42], [-3.48, 9.56, 28.56], [2.3, 3.73, 7.97], [0.0, 5.1, 7.15], [-9.22, 13.0, 9.66], [-11.53, 8.11, 9.75], [-11.54, 9.79, 12.02], [0.0, 4.9, 12.02], [0.0, 0.0, 14.33], [-11.54, 8.16, 14.33], [-11.54, 9.79, 16.64], [0.0, 4.9, 16.64], [0.0, 0.0, 18.95], [-11.54, 8.16, 18.95], [-11.54, 9.79, 21.26], [0.0, 4.9, 21.26], [0.0, 0.0, 23.56], [-11.54, 8.16, 23.56], [2.17, 3.57, 25.67], [0.0, 5.36, 26.09], [-8.52, 12.02, 28.45], [-11.67, 9.13, 28.37], [-2.31, 3.73, 7.97], [-4.62, 5.1, 7.15], [0.01, 6.47, 9.66], [-2.3, 1.58, 9.75], [-2.31, 3.26, 12.02], [-4.62, 4.9, 12.02], [0.0, 6.53, 14.33], [-2.31, 1.63, 14.33], [-2.31, 3.26, 16.64], [-4.62, 4.9, 16.64], [0.0, 6.53, 18.95], [-2.31, 1.63, 18.95], [-2.31, 3.26, 21.26], [-4.62, 4.9, 21.26], [0.0, 6.53, 23.56], [-2.31, 1.63, 23.56], [-2.02, 3.31, 25.85], [-4.58, 4.63, 25.7], [0.44, 7.44, 28.34], [-0.91, 1.86, 28.2], [-1.68, 7.27, 40.85], [-2.49, 2.82, 40.33], [-3.8, 5.7, 40.06], [0.89, 6.57, 40.04], [-5.21, 2.89, 39.73], [-1.28, 5.09, 39.77], [-0.96, 2.92, 38.3], [-1.71, 7.22, 38.15], [1.55, 7.96, 37.79], [-3.03, 4.43, 37.72], [0.16, 5.1, 37.42], [-5.2, 2.92, 37.14], [-0.24, 7.27, 35.96], [-1.04, 2.95, 35.73], [-2.38, 5.82, 35.37], [-2.36, 8.74, 35.33], [-3.74, 2.93, 34.99], [0.11, 5.11, 34.76], [-4.15, 5.14, 33.6], [-0.3, 7.29, 33.34], [-6.3, 3.66, 33.04], [-1.67, 4.45, 32.91], [-3.03, 7.35, 32.61], [-3.83, 2.95, 32.4], [1.12, 7.32, 31.12], [-4.18, 5.2, 31.06], [-1.0, 5.79, 30.62], [-0.97, 8.89, 30.5], [-2.38, 3.0, 30.29], [-3.04, 7.26, 29.96], [-6.3, 9.44, 40.85], [-7.11, 4.99, 40.33], [-8.42, 7.88, 40.06], [-3.73, 8.75, 40.04], [-9.82, 5.06, 39.73], [-5.9, 7.27, 39.77], [-5.57, 5.09, 38.3], [-6.33, 9.39, 38.15], [-3.07, 10.14, 37.79], [-7.65, 6.6, 37.72], [-4.46, 7.28, 37.42], [-9.81, 5.1, 37.14], [-4.86, 9.44, 35.96], [-5.66, 5.13, 35.73], [-6.99, 8.0, 35.37], [-6.98, 10.92, 35.33], [-8.36, 5.13, 34.98], [-4.51, 7.3, 34.77], [-8.77, 7.31, 33.53], [-4.95, 9.49, 33.36], [-10.92, 5.81, 33.01], [-6.27, 6.63, 32.89], [-7.65, 9.49, 32.52], [-8.42, 5.15, 32.37], [-3.46, 9.51, 31.28], [-8.72, 7.34, 30.88], [-5.58, 8.06, 30.58], [-5.56, 10.98, 30.55], [-6.92, 5.11, 30.26], [-7.7, 9.55, 29.81], [2.93, 5.09, 40.85], [-11.72, 7.17, 40.33], [0.81, 3.52, 40.06], [-8.34, 10.93, 40.04], [-0.59, 0.71, 39.73], [-10.52, 9.44, 39.77], [-10.19, 7.27, 38.3], [2.9, 5.04, 38.15], [-7.68, 12.31, 37.79], [1.58, 2.25, 37.72], [-9.07, 9.45, 37.42], [-0.58, 0.74, 37.14], [-9.47, 11.62, 35.96], [-10.27, 7.31, 35.73], [2.24, 3.65, 35.37], [2.25, 6.56, 35.33], [-12.97, 7.3, 34.97], [-9.12, 9.46, 34.75], [0.45, 2.96, 33.51], [-9.56, 11.65, 33.34], [-1.71, 1.47, 33.0], [-10.91, 8.8, 32.87], [1.57, 5.15, 32.53], [-13.07, 7.31, 32.36], [-8.08, 11.65, 31.17], [0.41, 3.0, 30.85], [-10.23, 10.22, 30.58], [3.63, 6.63, 30.55], [-11.49, 7.24, 30.34], [1.5, 5.17, 29.84]], "relaxed_positions_A": [[-6.93, 10.26, 7.97], [-9.23, 11.63, 7.15], [-9.22, 6.47, 9.66], [-6.92, 8.11, 9.75], [-6.92, 9.79, 12.02], [-9.23, 11.42, 12.02], [-9.23, 6.53, 14.33], [-6.92, 8.16, 14.33], [-6.92, 9.79, 16.64], [-9.23, 11.42, 16.64], [-9.23, 6.53, 18.95], [-6.92, 8.16, 18.95], [-6.92, 9.79, 21.26], [-9.23, 11.42, 21.26], [-9.23, 6.53, 23.56], [-6.92, 8.16, 23.56], [-7.02, 9.4, 26.09], [-9.12, 11.3, 25.78], [-9.81, 6.24, 28.24], [-7.01, 7.25, 28.25], [-6.93, 3.73, 7.97], [-9.23, 5.1, 7.15], [-4.61, 6.47, 9.66], [-2.3, 8.11, 9.75], [-2.31, 9.79, 12.02], [-9.23, 4.9, 12.02], [-4.62, 6.53, 14.33], [-2.31, 8.16, 14.33], [-2.31, 9.79, 16.64], [-9.23, 4.9, 16.64], [-4.62, 6.53, 18.95], [-2.31, 8.16, 18.95], [-2.31, 9.79, 21.26], [-9.23, 4.9, 21.26], [-4.62, 6.53, 23.56], [-2.31, 8.16, 23.56], [-2.51, 9.88, 25.78], [-9.53, 4.87, 25.8], [-4.45, 4.66, 28.43], [-3.5, 9.54, 28.56], [2.3, 3.73, 7.97], [0.0, 5.1, 7.15], [-9.22, 13.0, 9.66], [-11.53, 8.11, 9.75], [-11.54, 9.79, 12.02], [0.0, 4.9, 12.02], [0.0, 0.0, 14.33], [-11.54, 8.16, 14.33], [-11.54, 9.79, 16.64], [0.0, 4.9, 16.64], [0.0, 0.0, 18.95], [-11.54, 8.16, 18.95], [-11.54, 9.79, 21.26], [0.0, 4.9, 21.26], [0.0, 0.0, 23.56], [-11.54, 8.16, 23.56], [2.18, 3.58, 25.67], [-0.01, 5.35, 26.08], [-8.54, 12.1, 28.41], [-11.68, 9.18, 28.39], [-2.31, 3.73, 7.97], [-4.62, 5.1, 7.15], [0.01, 6.47, 9.66], [-2.3, 1.58, 9.75], [-2.31, 3.26, 12.02], [-4.62, 4.9, 12.02], [0.0, 6.53, 14.33], [-2.31, 1.63, 14.33], [-2.31, 3.26, 16.64], [-4.62, 4.9, 16.64], [0.0, 6.53, 18.95], [-2.31, 1.63, 18.95], [-2.31, 3.26, 21.26], [-4.62, 4.9, 21.26], [0.0, 6.53, 23.56], [-2.31, 1.63, 23.56], [-2.01, 3.3, 25.86], [-4.58, 4.61, 25.69], [0.47, 7.39, 28.35], [-0.91, 1.86, 28.21], [-1.67, 7.3, 40.86], [-2.47, 2.85, 40.35], [-3.79, 5.74, 40.08], [0.91, 6.61, 40.05], [-5.19, 2.92, 39.74], [-1.27, 5.13, 39.78], [-0.94, 2.96, 38.32], [-1.7, 7.25, 38.16], [1.56, 8.0, 37.8], [-3.02, 4.46, 37.73], [0.17, 5.14, 37.44], [-5.18, 2.96, 37.15], [-0.23, 7.3, 35.97], [-1.03, 2.99, 35.74], [-2.36, 5.86, 35.38], [-2.35, 8.78, 35.34], [-3.75, 2.95, 34.97], [0.14, 5.13, 34.77], [-4.15, 5.15, 33.61], [-0.28, 7.28, 33.35], [-6.28, 3.7, 33.0], [-1.69, 4.46, 32.93], [-3.02, 7.35, 32.64], [-3.82, 2.95, 32.39], [1.13, 7.31, 31.12], [-4.12, 5.17, 31.06], [-0.97, 5.76, 30.64], [-0.95, 8.84, 30.52], [-2.38, 2.95, 30.29], [-3.03, 7.25, 29.97], [-6.28, 9.48, 40.86], [-7.09, 5.03, 40.35], [-8.41, 7.91, 40.08], [-3.71, 8.79, 40.05], [-9.81, 5.1, 39.74], [-5.89, 7.3, 39.78], [-5.56, 5.13, 38.32], [-6.31, 9.43, 38.16], [-3.05, 10.17, 37.8], [-7.63, 6.64, 37.73], [-4.44, 7.31, 37.44], [-9.8, 5.13, 37.15], [-4.84, 9.48, 35.97], [-5.64, 5.17, 35.74], [-6.98, 8.03, 35.38], [-6.96, 10.95, 35.34], [-8.38, 5.15, 34.96], [-4.5, 7.32, 34.79], [-8.76, 7.33, 33.52], [-4.92, 9.48, 33.37], [-10.93, 5.84, 32.99], [-6.26, 6.64, 32.92], [-7.65, 9.52, 32.53], [-8.42, 5.16, 32.37], [-3.44, 9.47, 31.26], [-8.68, 7.33, 30.87], [-5.57, 8.02, 30.58], [-5.52, 10.89, 30.59], [-6.92, 5.09, 30.26], [-7.7, 9.56, 29.8], [2.95, 5.13, 40.86], [-11.71, 7.2, 40.35], [0.83, 3.56, 40.08], [-8.33, 10.96, 40.05], [-0.58, 0.75, 39.74], [-10.5, 9.48, 39.78], [-10.17, 7.31, 38.32], [2.92, 5.08, 38.16], [-7.67, 12.35, 37.8], [1.6, 2.29, 37.73], [-9.06, 9.49, 37.44], [-0.56, 0.78, 37.15], [-9.46, 11.66, 35.97], [-10.26, 7.34, 35.74], [2.25, 3.68, 35.38], [2.27, 6.6, 35.34], [-12.99, 7.32, 34.95], [-9.1, 9.49, 34.75], [0.45, 2.97, 33.52], [-9.53, 11.65, 33.33], [-1.7, 1.48, 32.96], [-10.9, 8.8, 32.89], [1.56, 5.16, 32.53], [-13.07, 7.33, 32.34], [-8.05, 11.65, 31.14], [0.42, 3.0, 30.85], [-10.19, 10.22, 30.57], [3.63, 6.6, 30.55], [-11.48, 7.26, 30.33], [1.5, 5.15, 29.82]], "largest_force_eV_per_A": 0.069}, "notes_on_the_results": {"warnings": ["r²SCAN inverts InSb's bands, at least with spin–orbit coupling, so its shifts are those of its p and s levels at Γ, which were told apart once beforehand. Its edges are less sure for that.", "The Fermi level has reached r²SCAN's own conduction band, whose carriers hold it back, so the barriers are less sure. The edges are read just behind the relaxed atoms.", "A negative barrier's size isn't reliable, since the edges were corrected after the charge had settled, and the k-mesh misses the band's extremum. It means that there is little or no barrier, and that the other is about the gap.", "The joined cell has rearranged, moving an atom of In in InSb by 1.9 Å, and another search could end elsewhere."]}, "run_times": ["structure search with the learned potential PET-MAD and D3 (170 atoms): 212 s on 16 vCPUs (Intel Xeon).", "r²SCAN+rVV10 potentials and edges of a bulk crystal in our DFT code (2 atoms): 5 s on 16 vCPUs (AMD EPYC).", "HSE06 band edges of a bulk crystal in our DFT code (2 atoms): 6 s on 16 vCPUs (AMD EPYC).", "r²SCAN+rVV10 relaxation of a slab in our DFT code, 3 runs (80 to 170 atoms): 80 to 452 s each on 16 vCPUs (AMD EPYC, Intel Xeon).", "r²SCAN+rVV10 single point of a slab in our DFT code, 3 runs (80 to 170 atoms): 95 to 390 s each on 16 vCPUs (AMD EPYC, Intel Xeon)."]}